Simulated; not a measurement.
{"film": "amorphous InGaZnO₄ of low density (5.24 g/cm³)", "defect": "one added O", "series": "Added O atoms in amorphous InGaZnO₄ of low density (5.24 g/cm³), from site to site", "method": "Plane-wave PAW DFT in our DFT code, at the one k-point (¼, ¼, ¼) and at the film's own fixed lattice. r²SCAN found the structures, with the middle of a smooth cutoff at 330 eV in the searches and then at 540 eV. HSE06, DD-PBE0 and HISS are single points at those structures, at 510 eV. DD-PBE0 has 1/ε∞ = 0.307 of exact exchange, by the film's calculated ε∞, and HISS is a double range-separated hybrid. An even number of electrons was relaxed without spin, and then tested for a lower magnetic state in r²SCAN, but in the hybrids only at a peroxide's saddles with a narrow gap. \"HSE06, relaxed\" is no single point, but has each structure converged again in HSE06. At each charge DFT relaxed starting structures about the site. Where a first round of those gave a form of the wanted sort, with an even number of electrons, a learned potential proposed more. The lowest form of that sort was taken, which needn't be the lowest in the cell. Where hops were searched, it then settled, step by step, into any lower minimum that it reaches with its charge kept, either over less than 0.2 eV or, if that minimum is no hop away, by a way no higher than its lowest hop. The film wasn't annealed about it. At −2 the added O is an oxide ion like the rest, and is taken to be the one that is left over when all O are matched to the perfect film's sites by the least movement. At 0 two O are bonded, as a peroxide. The first starts lay within about 3.5 Å of the chosen O, and were followed wherever they relaxed to. The charge −1, which has one hole within 4.2 Å of the added O, was searched from their forms. A single hole counts as trapped if two atoms have at least 0.45 of its spin in r²SCAN, by Hirshfeld's moments. r²SCAN tends to spread a hole, and to distort the film too little about it. It may find none where a hybrid would, and the hybrids' single points may bind one too weakly. That, or a missed form, would make the correlation energy U too low. So a hole was also relaxed in HSE06 directly, with the metals pushed back from one O near the defect, and the spin set there. It began from r²SCAN's lowest minimum, or from the form with no hole, and r²SCAN's starts may include its result. In \"HSE06, relaxed\", levels and comparisons between sites take the lower of the two forms, unless that hole went over 4.2 Å away. Where it's over 0.1 eV the lower, those comparisons leave out the other methods' values that involve this charge, as a film's means always do. They leave out those values in every method where HSE06's hole didn't stay at the defect, and r²SCAN's lies over 0.2 eV above one that spread or went elsewhere. A hop moves the defect by over 1.5 Å, or changes which anions are bonded to each other. It keeps its charge all the way, and in r²SCAN has a barrier back of at least 0.15 eV. Ways on which the charge leaves for a band weren't aimed at, and don't count. An oxide ion often moves by pushing on the next, so any O within 3 Å of it may make that move. But where the spare's own place moves no more than 1.5 Å, it's called a rearrangement, and isn't ranked among the ion's hops. A peroxide's paths were searched without spin, so a lower one on which its two holes part would be missed. A hop's barrier is r²SCAN's highest saddle over the start, with no zero-point energy or correction for images. Where it has several, those within 0.1 eV of that one were tested too, and some lower ones, as where its prefactor is large. So was every saddle at which a peroxide's bond is over 1.6 Å long, or shared with a third O, as the hybrids raise those. Its rate adds the waiting time over any of them that lengthens the wait by a quarter or more in some method. An untested one may still be the slowest. A rate is along that one way, and counts no time in any minimum but the start. A hop's end may fall further. A single hop may be undone, so these aren't the activation energies of diffusion. Climbing-image nudged elastic bands (NEBs) ran towards the likeliest neighbouring minima. A saddle was sought at each hump, and any that converged was relaxed down both sides, until saddles, or NEBs with no hump, joined the two ends, or a few rounds had run. The lowest hops found are given, with each sort of end in turn. Rates are from harmonic transition-state theory with quantum modes and no thermal expansion, times Skodje and Truhlar's tunnelling factor for a parabolic barrier. A prefactor is one saddle's rate divided by exp(−barrier/kT), so it includes the zero-point energy, which the barrier leaves out. Every method's rate has r²SCAN's prefactor, in which any other mode within 15 cm⁻¹ of zero counts as 15. The modes are the whole cell's, at the lower cutoff. Structures and charges are r²SCAN's. A way that was still unjoined after a few rounds of NEBs was dropped, unless those put it under every joined hop, in which case more were run. In, Ga and Zn count as bonded to O, F or N within 2.65, 2.35 and 2.5 Å, and to Cl within 0.35 more. Two anions are bonded within 2.1 Å, or 2.3 with Cl. A metal's count of O leaves out an added O₂. Its bond to O is broken or made if it passes that length by 0.15 Å on both sides.", "film's_making": "The film is modelled by 8 cubic, periodic and stoichiometric cells of 168 atoms, with no surface and no hydrogen of their own. A learned potential cooled each from a melt, at 10 K/ps from 1,900 to 700 K, in a swollen box that it then released, which left it less dense, with wider voids. r²SCAN relaxed the cells to zero pressure, though a cube keeps a shear stress of about 1 GPa, and aged them: it put a vacancy (neutral, and +2) or a proton at each O, or a hydride beside each metal atom, relaxed, undid that and relaxed again, and kept any form that was over 0.04 eV lower with no O–O or metal–metal bond. A wider search can still find lower ones. A sputtered or ALD film isn't made so, and its structure may differ.", "known_errors": "At 14 sites of seven such defects in two compositions, r²SCAN's search was repeated with about twice the starts and paths. Two, of F and Cl in an O's place, found lower starts and hadn't ended. Of the others' 14 lowest barriers, eight stayed within 0.05 eV, and six fell, by 3 to 23%, so a lower hop is often missed. Converged again in cells four times as large, in r²SCAN at the lower cutoff, 13 barriers moved by 0.06 eV (root mean square; 4% of their mean), and one of them by about 20%. Another, which moves 26 atoms, didn't converge there. At the same structures, 94 r²SCAN barriers, none of them O₂'s, differed in VASP by 0.05 eV (root mean square; 4% of their mean), and the oxide ion's by 9%. Against the RPA at the same structures, 131 barriers of F, Cl, N₂ and the oxide ion differed by 8% in r²SCAN, 4% in HSE06, 5% in DD-PBE0 and 14% in HISS (root mean squares, over their mean of 1.3 eV). But 31 of a peroxide were on average 5% under the RPA's in r²SCAN, and 28% over it in HSE06, 33% in DD-PBE0 and 55% in HISS. These defects' prefactors weren't tested, and nor was the harmonic approximation.", "lab_check": "We know of no measured barrier or rate that is surely this defect's, so these values are unchecked.", "cell": {"atoms": "In24 Ga24 Zn24 O96", "side_Å": 13.34, "film's_density_g/cm³": 5.24}, "site": "cell 8, site 75, an O that was chosen at random, apart from its cell's others", "charges": [{"charge": "−2", "start": {"it_is": "an oxide ion", "its_anions": [{"atom": "O", "its_metals_(and_how_many_O_each_has)": "Ga at 1.82 Å (4 O), Ga at 1.97 Å (5 O), In at 2.19 Å (6 O)", "Bader_charge_e": -1.31}]}, "other_charges'_lowest_forms,_with_electrons_at_the_conduction_edge": {"0": {"away_Å": 2.5, "over_this_start,_with_that_move_but_no_barrier_eV": {"r²SCAN": 1.81, "HSE06": 2.01, "DD-PBE0": 3.03, "HISS": 2.61, "HSE06, relaxed": 2.07}}, "−1": {"away_Å": 2.1, "over_this_start,_with_that_move_but_no_barrier_eV": {"r²SCAN": 1.26, "HSE06": 1.38, "DD-PBE0": 1.86, "HISS": 1.57, "HSE06, relaxed": 1.4}}}, "search": "43 relaxations at neighbouring places, 45 NEBs and 44 saddles, some of which may be the same", "hops": [{"hop": "the spare oxide ion moves on", "the_spare's_place_moves,_whichever_O_takes_it,_by_Å": 1.8, "saddles_on_the_way": 1, "film's_change": {"furthest_move": "O by 1.78 Å", "move_over_0.5_Å": "6 O and 1 Ga", "bonds_broken": "3 In–O and 1 Zn–O", "bonds_made": "4 In–O and 3 Ga–O"}, "saddle": {"its_unstable_mode_moves_most": "O", "moving_O's_metals": "Ga at 1.81 Å (4 O), Ga at 1.91 Å (5 O), In at 2.29 Å (5 O)", "atoms_within_3.5_Å_of_the_moving_O_xyz": "O 0.00 0.00 0.00; Ga 1.47 0.95 -0.50; Ga -0.74 -1.04 1.43; In 0.26 -1.70 -1.50; O -0.32 -2.52 0.32; O -2.28 0.12 1.18; O 1.58 -0.05 -2.10; O 2.42 1.04 1.11; In -2.75 -0.02 -0.86; O 0.59 -0.83 2.77; O -1.63 -1.13 -2.21; Ga 2.25 -0.45 2.18; O 1.35 2.61 -1.25", "imaginary_wavenumber_cm⁻¹": 57}, "end": {"it_is": "an oxide ion", "its_anions": [{"atom": "O", "its_metals_(and_how_many_O_each_has)": "Ga at 1.89 Å (5 O), Ga at 2.03 Å (5 O), Ga at 2.06 Å (5 O), In at 2.29 Å (5 O)", "Bader_charge_e": -1.36}]}, "end_over_the_start_eV": {"r²SCAN": -0.36, "HSE06": -0.36, "DD-PBE0": -0.36, "HISS": -0.39, "HSE06, relaxed": -0.35}, "barrier_eV": {"r²SCAN": 0.21, "HSE06": 0.23, "DD-PBE0": 0.23, "HISS": 0.2, "HSE06, relaxed": 0.25}, "barrier's_range_across_methods": {"eV": 0.05, "percent_of_their_mean": 22}, "zero-point_change_eV": 0.03, "rates": {"100 °C": {"prefactor_THz": 0.18, "log10_of_the_rate_per_second": {"r²SCAN": 8.4, "HSE06": 8.2, "DD-PBE0": 8.2, "HISS": 8.6, "HSE06, relaxed": 7.9}, "range_in_decades": 0.7}, "250 °C": {"prefactor_THz": 0.21, "log10_of_the_rate_per_second": {"r²SCAN": 9.2, "HSE06": 9.1, "DD-PBE0": 9.1, "HISS": 9.4, "HSE06, relaxed": 8.9}, "range_in_decades": 0.5}, "400 °C": {"prefactor_THz": 0.22, "log10_of_the_rate_per_second": {"r²SCAN": 9.7, "HSE06": 9.6, "DD-PBE0": 9.6, "HISS": 9.9, "HSE06, relaxed": 9.5}, "range_in_decades": 0.4}}}, {"hop": "the spare oxide ion moves on", "the_spare's_place_moves,_whichever_O_takes_it,_by_Å": 2.79, "saddles_on_the_way": 8, "film's_change": {"furthest_move": "O by 1.85 Å", "move_over_0.5_Å": "19 O, 3 In, 1 Ga and 4 Zn", "bonds_broken": "5 In–O, 2 Ga–O and 7 Zn–O", "bonds_made": "4 In–O, 2 Ga–O and 3 Zn–O"}, "saddle": {"its_unstable_mode_moves_most": "In", "moving_O's_metals": "Ga at 1.79 Å (4 O), Ga at 1.90 Å (5 O)", "atoms_within_3.5_Å_of_the_moving_O_xyz": "O 0.00 0.00 0.00; Ga -1.70 -0.44 0.38; Ga 1.04 -1.41 -0.74; O -1.45 -0.52 2.22; O 0.72 -0.84 -2.50; O -0.13 -2.81 -0.24; O 2.39 -1.40 0.65; In 0.25 0.33 3.00; O -2.88 1.04 0.39; O -2.94 -1.73 -0.19", "imaginary_wavenumber_cm⁻¹": 43}, "end": {"it_is": "an oxide ion", "its_anions": [{"atom": "O", "its_metals_(and_how_many_O_each_has)": "Ga at 1.85 Å (4 O), Ga at 1.98 Å (5 O), In at 2.18 Å (4 O)", "Bader_charge_e": -1.27}]}, "end_over_the_start_eV": {"r²SCAN": 0.3, "HSE06": 0.14, "DD-PBE0": 0.12, "HISS": 0.03, "HSE06, relaxed": 0.14}, "barrier_eV": {"r²SCAN": 0.65, "HSE06": 0.51, "DD-PBE0": 0.5, "HISS": 0.4, "HSE06, relaxed": 0.52}, "barrier's_range_across_methods": {"eV": 0.25, "percent_of_their_mean": 49}, "zero-point_change_eV": 0.02, "other_saddles_that_slow_it": [{"over_r²SCAN's_highest_eV": {"r²SCAN": -0.2, "HSE06": -0.12, "DD-PBE0": -0.11, "HISS": -0.05}, "imaginary_wavenumber_cm⁻¹": 46, "zero-point_change_eV": -0.01, "prefactor_THz": {"100 °C": 4.7, "250 °C": 4.9, "400 °C": 4.9}}], "rates": {"100 °C": {"prefactor_THz": 6.7, "log10_of_the_rate_per_second": {"r²SCAN": 4.0, "HSE06": 6.0, "DD-PBE0": 6.0, "HISS": 7.3, "HSE06, relaxed": 5.8}, "range_in_decades": 3.3}, "250 °C": {"prefactor_THz": 8.0, "log10_of_the_rate_per_second": {"r²SCAN": 6.6, "HSE06": 8.0, "DD-PBE0": 8.0, "HISS": 8.8, "HSE06, relaxed": 7.9}, "range_in_decades": 2.2}, "400 °C": {"prefactor_THz": 8.7, "log10_of_the_rate_per_second": {"r²SCAN": 8.0, "HSE06": 9.1, "DD-PBE0": 9.1, "HISS": 9.7, "HSE06, relaxed": 9.0}, "range_in_decades": 1.7}}, "notes": ["Its rates count the other saddle given too, while the barrier and the prefactor beside them are those of r²SCAN's highest alone. A height over it is from single points at both saddles, as the search left them, with spin tested only at a narrow gap. Relaxed HSE06 takes HSE06's.", "Much of the cell rearranges on the way, so its barrier and prefactor may depend strongly on the cell's size."]}], "barriers_of_the_other_hops_that_were_found,_in_r²SCAN_at_the_lower_cutoff_eV": [0.67, 0.67, 1.4, 1.48], "notes": ["While its hops were searched, it settled 0.05 eV under the first search's lowest form, in r²SCAN, and they start from there.", "r²SCAN's search also met a minimum 0.36 eV under the start, with the defect 1.8 Å away and 7 of the atoms moved by over 0.5 Å."]}, {"charge": "0", "start": {"it_is": "a peroxide ion", "bonds": ["O–O at 1.493 Å"], "its_anions": [{"atom": "O", "its_metals_(and_how_many_O_each_has)": "Ga at 1.91 Å (4 O), Ga at 1.95 Å (4 O)", "Bader_charge_e": -0.8}, {"atom": "O", "its_metals_(and_how_many_O_each_has)": "In at 2.17 Å (6 O)", "Bader_charge_e": -0.61}]}, "other_charges'_lowest_forms,_with_electrons_at_the_conduction_edge": {"−1": {"away_Å": 0.9, "over_this_start,_with_that_move_but_no_barrier_eV": {"r²SCAN": -0.55, "HSE06": -0.63, "DD-PBE0": -1.17, "HISS": -1.05, "HSE06, relaxed": -0.67}}, "−2": {"away_Å": 2.5, "over_this_start,_with_that_move_but_no_barrier_eV": {"r²SCAN": -1.81, "HSE06": -2.01, "DD-PBE0": -3.03, "HISS": -2.61, "HSE06, relaxed": -2.07}}}, "search": "36 relaxations at neighbouring places, 20 NEBs and 26 saddles, some of which may be the same", "hops": [{"hop": "the O–O bond passes to another pair of O", "saddles_on_the_way": 4, "film's_change": {"furthest_move": "O by 2.67 Å", "move_over_0.5_Å": "6 O and 2 Zn", "bonds_broken": "3 In–O, 2 Ga–O and 2 Zn–O", "bonds_made": "4 In–O, 3 Ga–O and 1 Zn–O"}, "saddle": {"its_unstable_mode_moves_most": "O", "bonds": ["O–O at 1.828 Å", "O–O at 2.004 Å"], "its_anions": [{"atom": "O", "its_metals_(and_how_many_O_each_has)": "Zn at 1.86 Å (3 O), In at 2.16 Å (6 O)", "Bader_charge_e": -0.95}, {"atom": "O", "its_metals_(and_how_many_O_each_has)": "Ga at 1.82 Å (4 O), Ga at 1.84 Å (4 O)", "Bader_charge_e": -1.11}, {"atom": "O", "its_metals_(and_how_many_O_each_has)": "Zn at 2.01 Å (4 O), In at 2.27 Å (5 O), In at 2.27 Å (6 O)", "Bader_charge_e": -0.69}], "moving_O's_metals": "Zn at 2.01 Å (4 O), In at 2.27 Å (5 O), In at 2.27 Å (6 O)", "atoms_within_3.5_Å_of_the_moving_O_xyz": "O 0.00 0.00 0.00; O -1.30 -1.16 -0.54; O 1.75 0.93 0.30; Zn -1.61 1.08 0.53; In -0.21 -1.19 1.92; In 0.64 -1.79 -1.24; O 0.98 -2.44 0.79; Ga 1.21 2.66 0.09; O -1.70 0.27 2.39; O -0.60 2.84 0.51; Ga 3.19 0.08 -0.47; O 2.64 -1.19 -1.67; Zn -3.00 -1.52 0.12", "imaginary_wavenumber_cm⁻¹": 263}, "end": {"it_is": "a peroxide ion", "bonds": ["O–O at 1.489 Å"], "its_anions": [{"atom": "O", "its_metals_(and_how_many_O_each_has)": "Zn at 1.92 Å (3 O), In at 2.17 Å (6 O)", "Bader_charge_e": -0.66}, {"atom": "O", "its_metals_(and_how_many_O_each_has)": "Zn at 1.91 Å (5 O), In at 2.15 Å (5 O)", "Bader_charge_e": -0.73}]}, "end_over_the_start_eV": {"r²SCAN": 0.35, "HSE06": 0.36, "DD-PBE0": 0.36, "HISS": 0.35, "HSE06, relaxed": 0.35}, "barrier_eV": {"r²SCAN": 1.25, "HSE06": 1.65, "DD-PBE0": 1.76, "HISS": 1.91, "HSE06, relaxed": 1.64}, "barrier's_range_across_methods": {"eV": 0.66, "percent_of_their_mean": 40}, "zero-point_change_eV": 0.0, "rates": {"100 °C": {"prefactor_THz": 3.7, "log10_of_the_rate_per_second": {"r²SCAN": -4.3, "HSE06": -9.8, "DD-PBE0": -11.2, "HISS": -13.2, "HSE06, relaxed": -9.6}, "range_in_decades": 8.9}, "250 °C": {"prefactor_THz": 3.7, "log10_of_the_rate_per_second": {"r²SCAN": 0.5, "HSE06": -3.4, "DD-PBE0": -4.4, "HISS": -5.8, "HSE06, relaxed": -3.3}, "range_in_decades": 6.4}, "400 °C": {"prefactor_THz": 3.7, "log10_of_the_rate_per_second": {"r²SCAN": 3.2, "HSE06": 0.2, "DD-PBE0": -0.6, "HISS": -1.7, "HSE06, relaxed": 0.3}, "range_in_decades": 5.0}}}], "barriers_of_the_other_hops_that_were_found,_in_r²SCAN_at_the_lower_cutoff_eV": [1.28, 1.33, 1.66, 1.76, 1.77], "notes": ["r²SCAN's search also met a minimum 0.29 eV under the start, with the defect 3.7 Å away and 4 of the atoms moved by over 0.5 Å.", "In r²SCAN, HSE06, DD-PBE0, HISS and relaxed HSE06, another charge's lowest form lies under the top of every hop that was found, so it may sooner change its charge in a film that has free electrons. Doing so in place may take more."]}], "note_on_the_runs": "A run of rough relaxations has up to four, with the time of all and the steps of the longest.", "run_times": ["rough r²SCAN relaxations of a search, in our DFT code, 21 runs (169 atoms): 366 to 2,158 s each on 4 vCPUs (AMD EPYC, Intel Xeon).", "rough r²SCAN bands, with their saddles and descents, in our DFT code, 65 runs (169 atoms): 185 to 6,733 s each on 4 vCPUs (AMD EPYC, AMD EPYC 9755, Intel Xeon).", "r²SCAN saddle search and single point, in our DFT code, 3 runs (169 atoms): 495 to 804 s each on 8 vCPUs (Intel Xeon).", "single points in HSE06, DD-PBE0, HISS, with the search for lower states, in our DFT code, 6 runs (169 atoms): 40 to 56 s each on one H100.", "HSE06 saddle search and single point, in our DFT code, 3 runs (169 atoms): 31 to 40 s each on one H100.", "r²SCAN relaxation and single point, in our DFT code, 3 runs (169 atoms): 201 to 406 s each on 8 vCPUs (AMD EPYC, Intel Xeon).", "HSE06 relaxation and single point, in our DFT code, 3 runs (169 atoms): 22 to 32 s each on one H100.", "the whole cell's rough r²SCAN force constants, by finite differences, in our DFT code, 8 runs (169 atoms): 183 to 242 s each on one H100.", "single points in r²SCAN, HSE06, DD-PBE0, HISS, with the search for lower states, in our DFT code, 4 runs (169 atoms): 45 to 51 s each on one H100."]}